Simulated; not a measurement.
{"formula": "CsAtCl2", "space_group": "R-3m", "property": "orbital make-up of the electronic states", "method": {"name": "r²SCAN+rVV10, with Löwdin's projections of the states", "program": "our DFT code", "known_error": "In our tests on 61 crystals, our DFT code and VASP agreed within 0.05 eV on a centre and 1 point on a share nine times in ten, but another choice of orbitals often changes a share by 10 to 60% of itself, and typically moves a centre by 0.1 eV, or by 0.3 for an early metal's d and 0.7 for a metal's p."}, "notes": ["Our DFT code projects the states on free atoms' orbitals, made orthogonal by Löwdin's method, and our own script averages over energy, so counts and shares are approximate.", "A shell's centre is the mean energy of the middle 80% of its filled states, over all its element's atoms, and its marks are the means around their 10% and 90% points. Its count includes its share of the bonds, so a formally empty shell has one too.", "Energies are from the valence-band top, and states are counted down to −17 eV. A shell may have gaps between its marks, so its centre is a mean and needn't be a level. Weight in a distant band can pull a mark far out, and the centre too.", "The shares of the highest filled and the lowest empty state are means over any states that are degenerate with them. Those within 0.3 eV can differ, since a flatter band nearby can outweigh that state.", "The rest of the states lies in shells that aren't named, such as most elements' outer s, or in no orbital, as between the atoms. Most metals' empty p shells aren't projected on, so their neighbours' counts and shares take in part of that weight.", "The empty d shell of Cs isn't projected on, so the other atoms' shares take in part of that weight.", "These states are calculated without spin–orbit coupling, which would split At 6p and Cs 5p.", "The remaining notes are on the crystal's structure and ground state.", "Nearly all the compounds of At from which the hull is built are copies of like elements' compounds, so a missing competing phase is likelier than usual.", "Spin–orbit coupling, left out unless a result names it, is strong in At. In our r²SCAN tests it raised four astatides' formation energies by 0.2 eV per At atom, lowered KAtF₄'s by as much, and narrowed the astatides' gaps by up to 0.9 eV.", "The gap of a halide in r²SCAN+rVV10 is typically 25 to 35% too narrow, by our tests.", "With spin–orbit coupling a gap in r²SCAN+rVV10 is usually too narrow, so it needn't be nearer the real one than the gap without."], "values": {"filled_shells": {"Cs 5p": {"electrons_per_atom": 6.0, "centre_eV": -7.37, "lower_mark_eV": -7.4, "upper_mark_eV": -7.2}, "At 6p": {"electrons_per_atom": 4.7, "centre_eV": -1.71, "lower_mark_eV": -5.0, "upper_mark_eV": -0.2}, "Cl 3p": {"electrons_per_atom": 5.5, "centre_eV": -2.45, "lower_mark_eV": -4.3, "upper_mark_eV": -1.2}}, "shares_within_0.3_eV_of_the_valence_band_top_percent": {"At 6p": 67, "Cl 3p": 32, "the rest": 1}, "shares_within_0.3_eV_of_the_conduction_band_bottom_percent": {"At 6p": 56, "Cl 3p": 34, "the rest": 10}, "shares_of_the_highest_filled_state_percent": {"At 6p": 67, "Cl 3p": 32}, "shares_of_the_lowest_empty_state_percent": {"At 6p": 50, "Cl 3p": 29, "the rest": 20}}, "structure": {"cell": {"a": 6.262, "c": 12.525}, "sites": [["Cs", "3a", 0, 0, 0], ["At", "3b", 0, 0, 0.5], ["Cl", "6c", 0, 0, 0.2902]], "relaxed_in": "r²SCAN+rVV10", "starting_structure": "a guess, made by putting other elements into another crystal's structure, with its cell estimated from like compounds, by learned potentials and a fit to DFT's volumes"}, "ground_state": {"method": "r²SCAN+rVV10", "program": "our DFT code", "energy_above_hull_meV_per_atom": 0, "magnetic_order": "none"}, "notes_on_the_results": {"notes": ["The highest energy at which Cs 5p holds most of the states is −7.25 eV, and the next band begins 2.40 eV above that."]}, "run_times": {"this_property": ["Our DFT code, r²SCAN+rVV10 single point with density of states (4 atoms, 5×5×5 k-mesh, 11×11×11 k-mesh for the density of states): 23 s on 4 vCPUs (Intel Xeon)."]}}